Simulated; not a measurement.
{"formula": "FrPH4", "space_group": "Cmcm", "property": "band gap", "method": {"name": "HSE06, without phonons or spin–orbit coupling, but for the values that name the coupling", "program": "dft", "known_error": "In our tests on 150 semiconductors to which it gave 1 to 4 eV, HSE06 missed the measured gap by 0.3 eV on average, and was up to about 1 eV too narrow in ionic ones."}, "notes": ["HSE06's band edges were sought on its k-mesh, at points where the ground state's bands lie at or near their edges, and where its own levels pointed to a narrower gap. So a place that symmetry doesn't fix is usually taken from those bands, and is only rough.", "The change that spin–orbit coupling makes to the gap is from HSE06 made self-consistent with it.", "Coordinates of k are in the reciprocal axes of the conventional cell.", "The remaining notes are on the crystal's structure and ground state.", "Nearly all the compounds of Fr from which the hull is built are copies of like elements' compounds, so a missing competing phase is likelier than usual."], "values": {"band_gap_eV": 3.24, "gap_type": "indirect", "valence_top_at": "Γ", "conduction_bottom_at": "near k = (0.31, 0, 0)", "least_direct_gap_eV": 3.36, "least_direct_gap_at": "near k = (0.31, 0, 0)", "band_gap_with_spin_orbit_eV": 3.24, "least_direct_gap_with_spin_orbit_eV": 3.36}, "structure": {"cell": {"a": 6.582, "b": 10.908, "c": 7.658}, "sites": [["Fr", "4c", 0, 0.1691, 0.25], ["P", "4c", 0, 0.8025, 0.25], ["H", "8f", 0, 0.469, 0.5207], ["H", "8g", 0.157, 0.8928, 0.25]], "relaxed_in": "r²SCAN", "starting_structure": "a guess, made by putting other elements into another crystal's structure, with its cell estimated from like compounds, by learned potentials and a fit to DFT's volumes"}, "ground_state": {"method": "r²SCAN", "program": "dft", "energy_above_hull_meV_per_atom": 14, "band_gap_eV": 2.78, "band_gap_with_spin_orbit_eV": 2.79, "magnetic_order": "none"}, "notes_on_the_results": {"notes": ["At their nearest, the two edges' k-points lie 0.30 Å⁻¹ apart."]}, "run_times": {"this_property": ["HSE06 single point with band energies, 2 runs (12 atoms): 7 s (3×3×3 k-mesh, bands at 2 k-points) and 10 s (45 k-points, bands at 4 k-points) on 16 vCPUs (Intel Xeon).", "HSE06+SOC single point with band energies (12 atoms, 3×3×3 k-mesh, bands at 2 k-points): 7.0 min on 32 vCPUs (Intel Xeon).", "Together these used 3.8 vCPU-hours."]}}